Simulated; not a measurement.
{"material": "amorphous Si₆₂Y₃₈ oxynitride with 7% N", "family": "silicate, aluminate and oxynitride glasses", "design": {"Al": 0, "Mg": 0, "Sr": 0, "La": 0, "Y": 38, "Sc": 0, "Ta": 0, "Ti": 0, "nitrogen": 7}, "nominal_atomic_percent": {"Si": 22.55, "Y": 13.82, "O": 59.17, "N": 4.45}, "method": "One small cell of this glass, which a learned potential quenched from the melt. r²SCAN in the DFT code relaxed the atoms without spin, in a cell whose volume the potential had set, and HSE06 was run on the result. A gap lies between a cell's highest filled and lowest empty levels at Γ, so tail and defect states count. The formation energy is from the elements' crystals and O₂ and N₂ molecules, with no correction. The quench is many orders of magnitude faster than any real melt's, and the glass has no hydrogen or pores, so a deposited film may be denser or lighter. This composition may crystallise, unmix or lose nitrogen when it is really melted.", "check_against_measurements": "None of these values has been checked against measurements.", "atoms_in_the_cell": {"N": 4, "O": 48, "Si": 18, "Y": 12}, "shows_crystalline_order": false, "formation_energy_ev_per_atom": -3.124, "r2scan_gap_ev": 4.426, "hse06_gap_ev": 5.388, "relaxation": {"converged": true, "steps": 7, "energy_change_ev": -0.088, "largest_force_left_ev_per_angstrom": 0.045}, "structure_from_the_learned_potential": {"cubic_cell_side_angstrom": 10.364, "positions_angstrom": {"N": [[3.892, 2.244, 9.474], [9.512, 6.333, 1.261], [4.693, 5.714, 3.423], [6.931, 6.916, 8.573]], "O": [[7.707, 2.374, 2.388], [0.669, 4.253, 2.299], [0.853, 9.083, 2.552], [3.541, 1.43, 1.576], [10.271, 1.8, 2.256], [2.11, 7.689, 7.818], [6.298, 6.528, 0.84], [1.955, 2.995, 6.954], [3.063, 9.33, 5.67], [5.104, 0.31, 3.488], [6.593, 7.709, 3.451], [9.502, 3.563, 0.26], [1.508, 2.562, 0.299], [9.199, 1.302, 5.299], [3.872, 6.222, 9.187], [8.327, 8.293, 0.134], [0.937, 0.448, 6.375], [1.359, 5.287, 9.116], [2.508, 4.357, 4.575], [8.504, 4.901, 7.567], [3.43, 4.146, 1.179], [4.753, 4.116, 5.693], [7.09, 9.463, 5.55], [6.167, 3.692, 10.332], [6.536, 6.087, 5.495], [0.703, 8.273, 0.106], [6.195, 1.219, 9.186], [9.467, 1.751, 8.024], [8.474, 10.328, 2.879], [2.639, 1.202, 4.143], [7.217, 3.168, 5.496], [6.027, 9.034, 10.057], [5.275, 1.504, 6.045], [0.349, 4.729, 6.169], [3.201, 8.6, 1.022], [8.642, 7.253, 6.468], [8.795, 0.79, 0.374], [5.796, 3.491, 7.822], [9.576, 8.888, 4.761], [7.479, 5.213, 3.287], [4.552, 2.915, 3.478], [9.66, 6.88, 8.817], [4.642, 7.832, 6.815], [2.862, 5.452, 6.929], [1.767, 6.674, 1.982], [3.464, 9.916, 8.138], [9.016, 9.772, 7.226], [10.028, 6.261, 3.776]], "Si": [[3.93, 1.422, 3.198], [5.505, 2.692, 9.277], [8.379, 6.471, 7.912], [3.138, 2.737, 0.51], [8.73, 1.221, 1.881], [0.316, 3.072, 1.257], [0.348, 5.845, 2.372], [6.779, 7.598, 10.093], [9.801, 0.855, 6.745], [2.451, 6.171, 8.379], [5.818, 3.002, 6.259], [8.528, 8.809, 5.963], [6.265, 6.137, 3.877], [4.092, 4.333, 4.17], [1.907, 4.371, 6.099], [3.26, 8.633, 7.142], [1.676, 8.279, 1.438], [9.732, 7.366, 10.337]], "Y": [[4.044, 6.143, 1.124], [5.296, 5.836, 7.382], [0.576, 0.258, 4.073], [7.136, 1.229, 4.351], [3.017, 1.155, 6.566], [10.316, 3.782, 8.396], [8.759, 8.066, 2.868], [5.139, 8.791, 4.794], [7.66, 4.46, 1.233], [8.711, 5.022, 5.27], [7.875, 10.333, 9.144], [4.278, 10.311, 10.122]]}}, "structure_relaxed_by_dft": {"cubic_cell_side_angstrom": 10.364, "positions_angstrom": {"N": [[3.904, 2.241, 9.505], [9.517, 6.325, 1.24], [4.697, 5.697, 3.427], [6.947, 6.906, 8.608]], "O": [[7.696, 2.379, 2.381], [0.66, 4.252, 2.312], [0.858, 9.087, 2.556], [3.52, 1.424, 1.604], [10.256, 1.801, 2.241], [2.136, 7.699, 7.841], [6.273, 6.544, 0.855], [2.002, 3.014, 7.013], [3.084, 9.337, 5.679], [5.069, 0.276, 3.502], [6.604, 7.678, 3.444], [9.5, 3.564, 0.261], [1.515, 2.586, 0.302], [9.169, 1.252, 5.266], [3.864, 6.2, 9.189], [8.323, 8.301, 0.176], [0.921, 0.485, 6.353], [1.333, 5.319, 9.101], [2.535, 4.292, 4.585], [8.538, 4.939, 7.57], [3.427, 4.136, 1.222], [4.782, 4.124, 5.707], [7.089, 9.463, 5.522], [6.155, 3.692, 10.351], [6.531, 6.08, 5.491], [0.705, 8.294, 0.119], [6.189, 1.207, 9.186], [9.425, 1.774, 7.979], [8.464, 10.338, 2.859], [2.619, 1.218, 4.163], [7.243, 3.166, 5.513], [6.014, 9.033, 10.046], [5.282, 1.514, 6.039], [0.351, 4.654, 6.149], [3.204, 8.596, 1.032], [8.613, 7.264, 6.446], [8.778, 0.813, 0.351], [5.805, 3.487, 7.837], [9.575, 8.871, 4.733], [7.497, 5.197, 3.294], [4.592, 2.876, 3.507], [9.665, 6.975, 8.786], [4.647, 7.833, 6.82], [2.856, 5.468, 6.914], [1.763, 6.67, 1.966], [3.471, 9.927, 8.136], [9.011, 9.77, 7.2], [10.032, 6.269, 3.761]], "Si": [[3.915, 1.407, 3.22], [5.516, 2.687, 9.291], [8.392, 6.51, 7.909], [3.144, 2.74, 0.533], [8.715, 1.227, 1.862], [0.312, 3.077, 1.256], [0.346, 5.845, 2.359], [6.777, 7.607, 10.115], [9.773, 0.859, 6.724], [2.445, 6.172, 8.373], [5.837, 3.002, 6.276], [8.531, 8.816, 5.934], [6.277, 6.112, 3.871], [4.12, 4.302, 4.181], [1.93, 4.35, 6.104], [3.264, 8.638, 7.147], [1.678, 8.279, 1.446], [9.74, 7.383, 10.332]], "Y": [[4.032, 6.137, 1.134], [5.288, 5.836, 7.391], [0.559, 0.256, 4.071], [7.108, 1.243, 4.332], [3.023, 1.154, 6.557], [10.34, 3.775, 8.388], [8.749, 8.065, 2.823], [5.147, 8.758, 4.808], [7.655, 4.472, 1.221], [8.722, 5.037, 5.264], [7.862, 10.321, 9.138], [4.269, 10.317, 10.12]]}}, "run_times": ["a learned potential's quench at 7 K/ps in LAMMPS, 4 melts to a run, 4 runs (396 to 404 atoms): 4,091 to 4,144 s each on 4 vCPUs (AMD EPYC).", "a learned potential's quench of 6 small cells in LAMMPS (80 atoms): 228 s on 4 vCPUs (AMD EPYC).", "r²SCAN relaxation, 6 runs (77 to 82 atoms): 23 to 73 s each on 16 vCPUs (Intel Xeon).", "r²SCAN single point, 6 runs (77 to 82 atoms): 10 to 20 s each on 16 vCPUs (Intel Xeon).", "HSE06 single point, 6 runs (77 to 82 atoms): 25 to 33 s each on 16 vCPUs (Intel Xeon)."]}